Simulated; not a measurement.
{"formula": "Fr2AcAgCl6", "space_group": "Fm-3m", "property": "effective masses", "method": {"name": "r²SCAN+rVV10 without spin–orbit coupling or phonons, as the bare bands' conductivity masses, averaged over each edge's carriers at 300 K", "program": "The DFT code and BoltzTraP2 26.3.1", "known_error": "In our tests against HSE06 with spin–orbit coupling, r²SCAN's mean masses were 8% off for the electrons of 12 semiconductors and 13% off for the holes of nine, which were mostly too light."}, "notes": ["The distance to the next band is the least at one k-point, among the states within 0.1 eV of the edge.", "Spin–orbit coupling on its heavy atoms can change the masses markedly.", "Spin–orbit coupling splits a degenerate valence top, and in our tests on nine cubic crystals made the holes' density-of-states mass 1.8 times lighter.", "The remaining notes are on the crystal's structure and ground state.", "Nearly all the compounds of Fr from which the hull is built are copies of like elements' compounds, so a missing competing phase is likelier than usual.", "r²SCAN+rVV10 puts Cu's and Ag's filled d levels too high, so such a compound's gap is typically 1 to 2 eV too narrow, and can close."], "structure": {"cell": {"a": 11.074}, "sites": [["Fr", "8c", 0.25, 0.25, 0.25], ["Ag", "4a", 0, 0, 0], ["Ac", "4b", 0.5, 0.5, 0.5], ["Cl", "24e", 0.2435, 0, 0]], "relaxed_in": "r²SCAN+rVV10", "starting_structure": "a guess, made by putting other elements into another crystal's structure, with its cell estimated from like compounds, by learned potentials and a fit to DFT's volumes"}, "values": {"electron_mass_mₑ": 0.36, "electron_density_of_states_mass_mₑ": 0.35, "effective_density_of_conduction_states_at_300_K_per_cm3": 5.3e+18, "conduction_bottom_at": "Γ", "distance_to_the_next_conduction_band_eV": 0.9, "hole_mass_mₑ": 1.1, "hole_density_of_states_mass_mₑ": 8.7, "effective_density_of_valence_states_at_300_K_per_cm3": 6.5e+20, "valence_top_at": "L", "distance_to_the_next_valence_band_eV": 0.0}, "ground_state": {"method": "r²SCAN+rVV10", "program": "dft", "energy_above_hull_meV_per_atom": 40, "magnetic_order": "none"}, "notes_on_the_results": {"notes": ["Two bands meet at the valence top, to within 5 meV."]}, "run_times": {"this_property": ["r²SCAN+rVV10 single point with band energies, 2 runs (10 atoms, 3×3×3 k-mesh): 26 s (bands at 1 k-point) and 33 s (bands at 16 k-points) on 4 vCPUs (Intel Xeon).", "r²SCAN+rVV10 single point with band energies, 5 runs (10 atoms, 3×3×3 k-mesh): from 14 s (bands at 92 k-points) to 51 s (bands at 320 k-points) on 16 vCPUs, summing to 3.0 min.", "BoltzTraP2, band interpolation and Boltzmann transport (10 atoms, 3 bands, 399 irreducible k-points): 7 s on 4 vCPUs (AMD EPYC).", "Together these used 52 vCPU-minutes."]}}